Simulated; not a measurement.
{"material": "P2₁/m Zn₃Mo₂O₉(001) on P6/mmm Li₃N(10-10)", "family": "junctions of semiconductors and insulators", "design": {"substrate": "Li3N", "film": "Zn3Mo2O9", "fit": 1}, "method": "One abrupt interface between two stoichiometric slabs in vacuum, at 0 K, with the film strained to the substrate. Indices are on the axes of each space group's standard setting. Each crystal was relaxed beforehand in r²SCAN+rVV10 in VASP. The learned potential PET-MAD ranked its faces and endings, and with D3 chose the arrangement, and but for magnetic metals and some other magnets set the film's thinning and inner displacements and each slab's far face, which DFT holds as they are. r²SCAN+rVV10 in our DFT code (PAW, 480 eV, dipole correction) relaxed up to 6 Å on each side of the interface, and the same atoms of each slab alone, for up to three pairs of endings. The values are those of the pair with the highest work of separation less the cost of its two cuts, which is the potential's less what the bare slabs gain in DFT. Band edges are those of the unstrained bulk crystals in HSE06, plus any spin–orbit shift from r²SCAN in VASP, lined up by the atoms' potentials in each slab's middle, and followed to the interface along any field there.", "check_against_measurements": {"summary": "The valence offsets were compared with published measurements on 103 pairs, whatever face was measured, and the conduction offsets on 40, many of them derived from measured gaps. They were 0.91 and 0.93 eV off (root mean square). Half of the valence offsets were within 0.38 eV, but 19 missed by over 1 eV, and the worst by 3.9 eV. Sorted afterwards, those with a face that is said to be made neutral by a partly filled plane, or with a warning of a field, did no better than predicting no change, and those with a gap of over 6 eV were about 1.2 eV off. The work and the dipole are unchecked. About a fifth of the library was added after this comparison: most of its magnets, ordered alloys and semimetals, every crystal of over 24 atoms, and those with Pr, Nd or a noble gas.", "properties": {"valence offset": {"bar": "missed, with a mean error in a change of 0.92 eV, against a bar of 0.35 and 1.76 for predicting no change", "least_change_taken_as_resolved": "0.95 eV"}, "conduction offset": {"bar": "missed, with a mean error in a change of 0.70 eV, against a bar of 0.35 and 1.42 for predicting no change", "least_change_taken_as_resolved": "0.95 eV"}}}, "warnings": ["Only those faces of Zn₃Mo₂O₉ that have small cells were tried, so it may have one of lower energy.", "Nothing tests how far the two crystals would react in time, or whether this interface could be grown. Other faces, endings or oxygen contents can give very different values."], "caution": "Some of these results are doubtful; see the notes after them.", "substrate": {"formula": "Li3N", "space_group": "P6/mmm", "lattice_lengths_A": [3.611, 3.611, 3.853], "face": "(10-10)", "cells_in_the_ending": 1, "outer_planes_before_relaxing": "Li, LiN at 1.0 Å, Li at 2.1 Å", "on_the_relaxed_bare_face": "each element's outermost atom lies at a depth of 0.0 Å for Li and 1.0 Å for N", "hse06_gap_eV": 2.01, "r2scan_rvv10_gap_without_spin_orbit_coupling_eV": 1.44, "spin_orbit_coupling_included": false, "bare_ionisation_energy_eV": 3.34, "bare_electron_affinity_eV": 1.34}, "film": {"formula": "Zn3Mo2O9", "space_group": "P2_1/m", "lattice_lengths_A": [7.721, 7.091, 8.348], "face": "(001)", "cells_in_the_ending": 1, "outer_planes_before_relaxing": "O, Zn₂O₄ at 0.4 Å, Mo₂O at 0.9 Å, O₂ at 2.4 Å", "on_the_relaxed_bare_face": "each element's outermost atom lies at a depth of 0.0 Å for O, 0.6 Å for Zn and 0.8 Å for Mo", "note": "The lattice lengths are the unstrained crystal's, and the bare levels the strained film's.", "hse06_gap_eV": 4.4, "r2scan_rvv10_gap_without_spin_orbit_coupling_eV": 3.17, "spin_orbit_coupling_included": true, "bare_ionisation_energy_eV": 7.62, "bare_electron_affinity_eV": 3.21}, "fit": "1 cell of Zn₃Mo₂O₉(001) on 4 of Li₃N(10-10), with [010] along [1-210], in 55.6 Å² and 212 atoms; the film is strained by +1.8% and −0.2% in the plane and −0.9% along its normal", "values": {"valence_offset_eV": -2.88, "conduction_offset_eV": -0.48, "work_of_separation_J_per_m2": 1.64, "shortest_distance_across_A": 1.84, "interface_dipole_eV": 1.4, "alignment": "staggered (type II), with the lower conduction edge in Zn₃Mo₂O₉ and the higher valence edge in Li₃N"}, "standard_errors": {}, "definitions": {"valence_offset_eV": "The film's valence edge less the substrate's.", "conduction_offset_eV": "The film's conduction edge less the substrate's.", "work_of_separation_J_per_m2": "The energy to part the interface into two relaxed slabs, with the film still strained.", "shortest_distance_across_A": "The shortest distance between an atom of the substrate and one of the film.", "interface_dipole_eV": "How far joining raises the film's levels against the substrate's, from where a common vacuum level puts them."}, "search": ["the learned potential PET-MAD, with D3's dispersion, relaxed 30 placings of 3 pairs of endings, and has a work of separation of 1.82 J/m² for this one", "Li₃N ends, before relaxing and in one cell of its face, in Li, LiN at 1.0 Å, Li at 2.1 Å", "Zn₃Mo₂O₉ ends, before relaxing and in one cell of its face, in O, Zn₂O₄ at 0.4 Å, Mo₂O at 0.9 Å, O₂ at 2.4 Å"], "other_endings": ["in the same DFT with Zn₃Mo₂O₉ ending in Zn₂O₂, O at 1.2 Å, Zn₂O₄ at 1.6 Å, Mo₂O at 2.1 Å, which ranks 0.51 J/m² behind: valence offset −3.25 eV, conduction offset −0.85 eV, dipole +0.71 eV and work of separation 1.13 J/m², with a bare ionisation energy of 7.31 eV for Zn₃Mo₂O₉ and O–Li nearest across (its joined cell's furthest atom, of Li, moved 1.97 Å; less sure, for a rearranged joined cell)", "in the same DFT with Zn₃Mo₂O₉ ending in O₂, Mo₂O at 1.9 Å, Zn₂O₄ at 2.4 Å, O at 2.8 Å (the cut goes through a plane of O₃, and leaves it partly filled, with O₂), which ranks 0.98 J/m² behind: valence offset −3.36 eV, conduction offset −0.96 eV, dipole +2.25 eV and work of separation 0.61 J/m², with a bare ionisation energy of 8.95 eV for Zn₃Mo₂O₉ and O–Li nearest across (its joined cell's furthest atom, of O, moved 1.08 Å; less sure, for charge in r²SCAN's own bands)"], "bonding": "shortest distance across 1.84 Å (O–Li, the film's atom first); contacts within 1.17 times their covalent radii and 0.7 Å of both atoms' shortest: O–Li 19.8 per nm² at 1.84–2.26 Å, Zn–N 3.6 per nm² at 1.90–1.91 Å, Zn–Li 1.8 per nm² at 2.59 Å, Mo–Li 1.8 per nm² at 2.85 Å", "structure": {"cell_A": [[7.221, 0.0, 0.0], [0.0, 7.706, 0.0], [0.0, 0.0, 60.48]], "symbols": "Li Li N Li Li Li N Li Li Li N Li Li Li N Li Li Li N Li Li Li N Li Li Li N Li Li Li N Li Li Li N Li Li Li N Li Li Li N Li Li Li N Li Li Li N Li Li Li N Li Li Li N Li Li Li N Li Li Li N Li Li Li N Li Li Li N Li Li Li N Li Li Li N Li Li Li N Li Li Li N Li Li Li N Li Li Li N Li Li Li N Li Li Li N Li Li Li N Li Li Li N Li Li Li N Li Li Li N Li Li Li N Li O Zn Zn O O O O Zn O O Zn O Mo Mo O O O O Mo Mo O Zn O O Zn O O O O Zn Zn O O O O Zn O O Zn O Mo Mo O O O O Mo Mo O Zn O O Zn O O O O Zn Zn O O O O Zn O O Zn O Mo Mo O O O O Mo Mo O Zn O O Zn O O O", "substrate_atoms": 128, "positions_from_the_learned_potential_A": [[0.0, 1.92, 7.62], [1.81, 7.71, 8.62], [1.8, 1.92, 8.67], [3.61, 1.92, 9.71], [1.8, 1.93, 10.73], [0.0, 0.0, 11.77], [7.22, 1.93, 11.77], [1.81, 1.93, 12.8], [0.0, 1.93, 13.84], [1.81, 0.0, 14.88], [1.81, 1.93, 14.88], [3.61, 1.93, 15.92], [1.81, 1.93, 16.97], [0.0, 0.0, 18.01], [0.0, 1.93, 18.01], [1.81, 1.93, 19.05], [0.0, 1.93, 20.09], [1.81, 0.0, 21.14], [1.81, 1.93, 21.14], [3.61, 1.93, 22.18], [1.81, 1.93, 23.22], [0.0, 0.0, 24.26], [0.0, 1.93, 24.26], [1.81, 1.93, 25.3], [0.0, 1.93, 26.35], [1.87, 7.69, 27.38], [1.79, 1.91, 27.33], [3.68, 1.94, 28.37], [1.84, 1.96, 29.42], [7.2, 7.57, 30.73], [0.13, 1.91, 30.45], [1.97, 1.36, 31.55], [0.0, 5.78, 7.62], [1.81, 3.85, 8.62], [1.8, 5.78, 8.67], [3.61, 5.78, 9.71], [1.8, 5.78, 10.73], [0.0, 3.85, 11.77], [7.22, 5.78, 11.77], [1.81, 5.78, 12.8], [0.0, 5.78, 13.84], [1.81, 3.85, 14.88], [1.81, 5.78, 14.88], [3.61, 5.78, 15.92], [1.81, 5.78, 16.97], [0.0, 3.85, 18.01], [0.0, 5.78, 18.01], [1.81, 5.78, 19.05], [0.0, 5.78, 20.09], [1.81, 3.85, 21.14], [1.81, 5.78, 21.14], [3.61, 5.78, 22.18], [1.81, 5.78, 23.22], [0.0, 3.85, 24.26], [0.0, 5.78, 24.26], [1.81, 5.78, 25.3], [0.0, 5.78, 26.35], [1.76, 3.84, 27.35], [1.82, 5.76, 27.33], [3.51, 5.6, 28.46], [1.8, 5.73, 29.98], [0.04, 3.77, 30.06], [7.13, 5.58, 30.38], [0.7, 5.07, 32.12], [3.61, 1.92, 7.62], [5.42, 7.71, 8.62], [5.42, 1.92, 8.67], [7.22, 1.92, 9.71], [5.41, 1.93, 10.73], [3.61, 0.0, 11.77], [3.61, 1.93, 11.77], [5.42, 1.93, 12.8], [3.61, 1.93, 13.84], [5.42, 0.0, 14.88], [5.42, 1.93, 14.88], [7.22, 1.93, 15.92], [5.42, 1.93, 16.97], [3.61, 0.0, 18.01], [3.61, 1.93, 18.01], [5.42, 1.93, 19.05], [3.61, 1.93, 20.09], [5.42, 0.0, 21.14], [5.42, 1.93, 21.14], [7.22, 1.93, 22.18], [5.42, 1.93, 23.22], [3.61, 0.0, 24.26], [3.61, 1.93, 24.26], [5.42, 1.93, 25.3], [3.61, 1.93, 26.35], [5.37, 7.68, 27.37], [5.45, 1.91, 27.35], [7.19, 1.74, 28.42], [5.42, 1.87, 29.71], [3.63, 7.6, 30.06], [3.54, 1.73, 30.25], [4.38, 1.23, 31.89], [3.61, 5.78, 7.62], [5.42, 3.85, 8.62], [5.42, 5.78, 8.67], [7.22, 5.78, 9.71], [5.41, 5.78, 10.73], [3.61, 3.85, 11.77], [3.61, 5.78, 11.77], [5.42, 5.78, 12.8], [3.61, 5.78, 13.84], [5.42, 3.85, 14.88], [5.42, 5.78, 14.88], [7.22, 5.78, 15.92], [5.42, 5.78, 16.97], [3.61, 3.85, 18.01], [3.61, 5.78, 18.01], [5.42, 5.78, 19.05], [3.61, 5.78, 20.09], [5.42, 3.85, 21.14], [5.42, 5.78, 21.14], [7.22, 5.78, 22.18], [5.42, 5.78, 23.22], [3.61, 3.85, 24.26], [3.61, 5.78, 24.26], [5.42, 5.78, 25.3], [3.61, 5.78, 26.35], [5.47, 3.84, 27.4], [5.39, 5.77, 27.37], [0.11, 5.82, 28.45], [5.44, 5.78, 29.48], [3.72, 3.69, 30.66], [3.72, 5.77, 30.56], [5.56, 5.27, 31.65], [3.71, 1.52, 52.86], [1.9, 0.98, 52.7], [5.52, 0.98, 52.7], [0.1, 0.4, 52.79], [3.7, 4.76, 51.79], [5.86, 2.65, 51.47], [1.56, 2.64, 51.46], [3.71, 2.86, 51.48], [5.17, 7.16, 51.28], [2.25, 7.17, 51.27], [0.1, 6.99, 51.24], [0.11, 5.07, 51.09], [3.71, 6.24, 50.85], [0.1, 3.36, 50.74], [3.71, 2.75, 49.52], [0.1, 7.58, 49.37], [3.71, 5.84, 49.14], [0.09, 3.14, 49.0], [3.71, 2.5, 47.79], [0.1, 7.19, 47.66], [3.7, 0.77, 47.51], [3.71, 6.55, 47.33], [5.86, 6.28, 47.21], [1.56, 6.27, 47.21], [0.1, 2.9, 47.09], [5.17, 3.2, 47.04], [2.26, 3.21, 47.05], [0.1, 0.98, 46.74], [3.71, 5.59, 45.64], [1.9, 4.84, 45.6], [5.51, 4.83, 45.6], [0.1, 4.09, 45.55], [3.7, 0.99, 44.45], [5.86, 6.47, 44.14], [1.55, 6.46, 44.14], [3.71, 6.77, 44.1], [5.17, 3.39, 43.99], [2.25, 3.4, 43.98], [0.1, 3.12, 43.87], [0.1, 1.19, 43.69], [3.71, 2.49, 43.53], [0.1, 7.17, 43.4], [3.71, 6.63, 42.18], [0.1, 3.74, 42.03], [3.71, 2.11, 41.81], [0.1, 6.94, 41.66], [3.71, 6.39, 40.44], [0.1, 3.37, 40.31], [3.7, 4.66, 40.15], [3.71, 2.73, 39.98], [5.86, 2.46, 39.86], [1.56, 2.45, 39.86], [0.1, 6.79, 39.74], [5.17, 7.09, 39.69], [2.26, 7.1, 39.69], [0.1, 4.87, 39.39], [3.71, 1.77, 38.29], [1.9, 1.02, 38.24], [5.51, 1.01, 38.24], [0.1, 0.27, 38.2], [3.7, 4.87, 37.1], [6.04, 2.49, 36.77], [1.65, 2.53, 36.47], [3.67, 2.98, 36.85], [5.17, 7.23, 36.58], [2.32, 7.27, 36.69], [0.09, 6.74, 36.74], [0.17, 4.93, 36.11], [3.7, 6.35, 36.11], [0.13, 3.18, 35.81], [4.17, 3.33, 35.03], [0.21, 0.1, 35.09], [3.62, 6.19, 34.32], [7.22, 2.82, 34.06], [3.55, 3.17, 33.42], [7.09, 7.21, 33.49], [3.01, 1.53, 33.23], [3.17, 6.15, 32.37], [6.51, 5.57, 33.43], [1.36, 7.21, 32.45], [6.8, 2.41, 32.19], [4.94, 3.39, 32.28], [2.25, 4.27, 32.86], [5.9, 0.53, 32.65]], "relaxed_positions_A": [[0.0, 1.92, 7.62], [1.81, 7.71, 8.62], [1.8, 1.92, 8.67], [3.61, 1.92, 9.71], [1.8, 1.93, 10.73], [0.0, 0.0, 11.77], [7.22, 1.93, 11.77], [1.81, 1.93, 12.8], [0.0, 1.93, 13.84], [1.81, 0.0, 14.88], [1.81, 1.93, 14.88], [3.61, 1.93, 15.92], [1.81, 1.93, 16.97], [0.0, 0.0, 18.01], [0.0, 1.93, 18.01], [1.81, 1.93, 19.05], [0.0, 1.93, 20.09], [1.81, 0.0, 21.14], [1.81, 1.93, 21.14], [3.61, 1.93, 22.18], [1.81, 1.93, 23.22], [0.0, 0.0, 24.26], [0.0, 1.93, 24.26], [1.81, 1.93, 25.3], [0.0, 1.93, 26.35], [1.86, 7.69, 27.4], [1.79, 1.91, 27.36], [3.67, 1.94, 28.37], [1.85, 1.97, 29.42], [7.23, 7.55, 30.72], [0.14, 1.9, 30.49], [1.96, 1.37, 31.54], [0.0, 5.78, 7.62], [1.81, 3.85, 8.62], [1.8, 5.78, 8.67], [3.61, 5.78, 9.71], [1.8, 5.78, 10.73], [0.0, 3.85, 11.77], [7.22, 5.78, 11.77], [1.81, 5.78, 12.8], [0.0, 5.78, 13.84], [1.81, 3.85, 14.88], [1.81, 5.78, 14.88], [3.61, 5.78, 15.92], [1.81, 5.78, 16.97], [0.0, 3.85, 18.01], [0.0, 5.78, 18.01], [1.81, 5.78, 19.05], [0.0, 5.78, 20.09], [1.81, 3.85, 21.14], [1.81, 5.78, 21.14], [3.61, 5.78, 22.18], [1.81, 5.78, 23.22], [0.0, 3.85, 24.26], [0.0, 5.78, 24.26], [1.81, 5.78, 25.3], [0.0, 5.78, 26.35], [1.77, 3.83, 27.35], [1.83, 5.76, 27.4], [3.55, 5.58, 28.44], [1.8, 5.69, 29.87], [0.04, 3.76, 30.05], [7.14, 5.58, 30.41], [0.72, 5.1, 32.14], [3.61, 1.92, 7.62], [5.42, 7.71, 8.62], [5.42, 1.92, 8.67], [7.22, 1.92, 9.71], [5.41, 1.93, 10.73], [3.61, 0.0, 11.77], [3.61, 1.93, 11.77], [5.42, 1.93, 12.8], [3.61, 1.93, 13.84], [5.42, 0.0, 14.88], [5.42, 1.93, 14.88], [7.22, 1.93, 15.92], [5.42, 1.93, 16.97], [3.61, 0.0, 18.01], [3.61, 1.93, 18.01], [5.42, 1.93, 19.05], [3.61, 1.93, 20.09], [5.42, 0.0, 21.14], [5.42, 1.93, 21.14], [7.22, 1.93, 22.18], [5.42, 1.93, 23.22], [3.61, 0.0, 24.26], [3.61, 1.93, 24.26], [5.42, 1.93, 25.3], [3.61, 1.93, 26.35], [5.38, 7.68, 27.37], [5.45, 1.9, 27.39], [7.21, 1.73, 28.42], [5.42, 1.84, 29.67], [3.6, 7.59, 30.03], [3.54, 1.72, 30.28], [4.38, 1.2, 31.9], [3.61, 5.78, 7.62], [5.42, 3.85, 8.62], [5.42, 5.78, 8.67], [7.22, 5.78, 9.71], [5.41, 5.78, 10.73], [3.61, 3.85, 11.77], [3.61, 5.78, 11.77], [5.42, 5.78, 12.8], [3.61, 5.78, 13.84], [5.42, 3.85, 14.88], [5.42, 5.78, 14.88], [7.22, 5.78, 15.92], [5.42, 5.78, 16.97], [3.61, 3.85, 18.01], [3.61, 5.78, 18.01], [5.42, 5.78, 19.05], [3.61, 5.78, 20.09], [5.42, 3.85, 21.14], [5.42, 5.78, 21.14], [7.22, 5.78, 22.18], [5.42, 5.78, 23.22], [3.61, 3.85, 24.26], [3.61, 5.78, 24.26], [5.42, 5.78, 25.3], [3.61, 5.78, 26.35], [5.47, 3.83, 27.41], [5.39, 5.76, 27.4], [0.08, 5.8, 28.44], [5.45, 5.79, 29.49], [3.73, 3.67, 30.66], [3.72, 5.76, 30.6], [5.55, 5.28, 31.65], [3.71, 1.52, 52.92], [1.91, 0.98, 52.76], [5.52, 0.98, 52.76], [0.1, 0.41, 52.86], [3.7, 4.76, 51.85], [5.87, 2.66, 51.54], [1.56, 2.65, 51.53], [3.71, 2.86, 51.54], [5.17, 7.16, 51.34], [2.26, 7.17, 51.33], [0.1, 6.99, 51.3], [0.11, 5.08, 51.15], [3.71, 6.24, 50.91], [0.1, 3.36, 50.8], [3.72, 2.75, 49.59], [0.1, 7.58, 49.43], [3.71, 5.84, 49.2], [0.09, 3.14, 49.07], [3.71, 2.51, 47.85], [0.1, 7.19, 47.72], [3.7, 0.78, 47.57], [3.71, 6.55, 47.39], [5.86, 6.28, 47.27], [1.56, 6.27, 47.28], [0.1, 2.9, 47.15], [5.17, 3.21, 47.1], [2.26, 3.22, 47.11], [0.11, 0.98, 46.81], [3.71, 5.59, 45.7], [1.91, 4.84, 45.66], [5.51, 4.83, 45.66], [0.1, 4.09, 45.61], [3.71, 0.99, 44.51], [5.87, 6.47, 44.21], [1.56, 6.47, 44.21], [3.72, 6.77, 44.16], [5.18, 3.39, 44.05], [2.25, 3.4, 44.04], [0.1, 3.12, 43.93], [0.11, 1.19, 43.75], [3.71, 2.49, 43.6], [0.1, 7.17, 43.46], [3.72, 6.63, 42.24], [0.1, 3.74, 42.09], [3.71, 2.11, 41.88], [0.1, 6.94, 41.72], [3.71, 6.39, 40.5], [0.1, 3.37, 40.37], [3.7, 4.66, 40.21], [3.71, 2.73, 40.04], [5.86, 2.46, 39.92], [1.56, 2.45, 39.92], [0.1, 6.79, 39.8], [5.17, 7.09, 39.75], [2.26, 7.1, 39.75], [0.11, 4.87, 39.45], [3.71, 1.77, 38.35], [1.91, 1.02, 38.3], [5.51, 1.01, 38.3], [0.1, 0.27, 38.26], [3.71, 4.87, 37.16], [6.03, 2.51, 36.86], [1.64, 2.53, 36.59], [3.67, 2.98, 36.89], [5.17, 7.25, 36.68], [2.31, 7.28, 36.79], [0.1, 6.76, 36.76], [0.17, 4.93, 36.19], [3.7, 6.37, 36.2], [0.12, 3.18, 35.9], [4.16, 3.3, 35.09], [0.21, 0.14, 35.16], [3.62, 6.2, 34.43], [7.21, 2.84, 34.16], [3.53, 3.17, 33.47], [7.08, 7.24, 33.55], [2.99, 1.54, 33.25], [3.14, 6.16, 32.37], [6.5, 5.6, 33.5], [1.34, 7.22, 32.52], [6.79, 2.43, 32.22], [4.92, 3.42, 32.35], [2.24, 4.3, 32.99], [5.88, 0.58, 32.76]], "largest_force_eV_per_A": 0.064}, "notes_on_the_results": {"warnings": ["The joined cell has rearranged, moving an atom of Li in Li₃N by 1.4 Å and an atom of O in Zn₃Mo₂O₉ by 1.7 Å, and another search could end elsewhere.", "The crystals have begun to react or mix, and the values include that. These atoms have lost at least half of their shortest bonds to their own crystal, and are bonded to the other: 1 O of Zn₃Mo₂O₉ (from Zn to Li)."]}, "run_times": ["structure search with the learned potential PET-MAD and D3 (212 atoms): 952 s on 16 vCPUs (AMD EPYC).", "r²SCAN+rVV10 potentials and edges of a bulk crystal in our DFT code, 2 runs (4 to 28 atoms): 4 to 9 s each on 16 vCPUs (AMD EPYC).", "HSE06 band edges of a bulk crystal in our DFT code (4 atoms): 6 s on 16 vCPUs (AMD EPYC).", "HSE06 band edges of a bulk crystal in our DFT code (28 atoms): 12 s on 60 vCPUs (AMD EPYC).", "r²SCAN+rVV10 relaxation of a slab in our DFT code, 7 runs (84 to 212 atoms): 46 to 628 s each on 16 vCPUs (AMD EPYC, Intel Xeon).", "r²SCAN+rVV10 single point of a slab in our DFT code, 7 runs (84 to 212 atoms): 49 to 724 s each on 16 vCPUs (AMD EPYC)."]}